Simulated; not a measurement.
{"material": "amorphous Al₆₇Si₃₃ oxide", "family": "silicate, aluminate and oxynitride glasses", "design": {"Al": 67, "Mg": 0, "Sr": 0, "La": 0, "Y": 0, "Sc": 0, "Ta": 0, "Ti": 0, "nitrogen": 0}, "nominal_atomic_percent": {"Al": 25.14, "Si": 12.38, "O": 62.48}, "method": "One small cell of this glass, which a learned potential quenched from the melt. r²SCAN in the DFT code relaxed the atoms without spin, in a cell whose volume the potential had set, and HSE06 was run on the result. A gap lies between a cell's highest filled and lowest empty levels at Γ, so tail and defect states count. The formation energy is from the elements' crystals and O₂ and N₂ molecules, with no correction. The quench is many orders of magnitude faster than any real melt's, and the glass has no hydrogen or pores, so a deposited film may be denser or lighter. This composition may crystallise or unmix when it is really melted.", "check_against_measurements": "None of these values has been checked against measurements.", "atoms_in_the_cell": {"Al": 20, "O": 50, "Si": 10}, "shows_crystalline_order": false, "formation_energy_ev_per_atom": -3.024, "r2scan_gap_ev": 4.396, "hse06_gap_ev": 5.515, "relaxation": {"converged": true, "steps": 8, "energy_change_ev": -0.059, "largest_force_left_ev_per_angstrom": 0.039}, "structure_from_the_learned_potential": {"cubic_cell_side_angstrom": 10.068, "positions_angstrom": {"Al": [[2.913, 1.056, 3.25], [1.65, 4.411, 6.143], [2.279, 9.921, 8.174], [9.929, 2.27, 4.727], [5.638, 1.041, 5.059], [3.664, 6.977, 1.572], [5.83, 9.218, 3.172], [0.352, 5.784, 7.904], [7.466, 4.121, 0.705], [8.324, 6.218, 9.426], [1.434, 2.745, 8.917], [8.068, 9.451, 5.61], [0.416, 6.175, 1.254], [9.777, 4.588, 3.414], [8.126, 9.019, 1.319], [5.743, 4.728, 8.054], [7.38, 2.082, 2.527], [2.503, 7.564, 6.082], [5.065, 3.538, 3.052], [7.669, 5.815, 5.989]], "O": [[8.683, 6.056, 7.533], [3.327, 2.854, 2.678], [7.87, 0.187, 9.679], [9.851, 9.009, 1.363], [4.233, 7.587, 0.062], [3.253, 8.372, 7.633], [7.768, 2.518, 8.405], [9.472, 0.397, 4.994], [1.884, 7.46, 1.464], [8.074, 9.093, 7.31], [0.979, 4.11, 7.844], [4.378, 1.275, 6.235], [1.799, 9.436, 9.716], [6.912, 5.02, 9.361], [8.774, 7.905, 5.039], [1.087, 10.047, 6.95], [5.051, 5.013, 3.858], [6.328, 6.743, 5.323], [4.877, 7.566, 2.962], [1.583, 1.285, 4.528], [2.116, 0.039, 2.124], [7.753, 7.878, 9.813], [4.838, 3.262, 8.122], [1.034, 4.573, 2.036], [1.453, 6.197, 6.582], [6.28, 3.521, 1.789], [6.513, 9.531, 4.769], [8.38, 5.48, 4.355], [8.688, 5.353, 0.981], [3.097, 3.539, 6.224], [8.19, 2.45, 0.827], [2.295, 3.276, 0.229], [4.969, 6.292, 7.932], [3.693, 6.798, 5.181], [7.059, 0.215, 2.166], [7.027, 1.465, 6.141], [4.47, 0.309, 3.611], [9.937, 6.482, 2.935], [6.916, 4.258, 6.66], [1.7, 8.646, 4.96], [6.074, 2.284, 3.83], [2.705, 1.662, 8.155], [9.172, 2.891, 6.189], [8.94, 2.846, 3.317], [7.636, 7.823, 2.623], [0.186, 6.391, 9.526], [0.082, 1.714, 9.259], [3.524, 5.231, 1.633], [5.715, 8.873, 8.475], [0.783, 3.969, 4.688]], "Si": [[0.98, 10.007, 5.363], [7.706, 2.75, 6.785], [8.608, 7.057, 3.698], [3.83, 2.459, 7.154], [4.541, 7.705, 8.567], [5.03, 6.505, 4.388], [7.306, 9.03, 8.672], [2.531, 3.971, 1.629], [8.586, 1.684, 9.507], [1.39, 9.075, 1.145]]}}, "structure_relaxed_by_dft": {"cubic_cell_side_angstrom": 10.068, "positions_angstrom": {"Al": [[2.923, 1.036, 3.246], [1.682, 4.452, 6.14], [2.26, 9.933, 8.161], [9.931, 2.289, 4.73], [5.642, 1.023, 5.077], [3.671, 6.977, 1.562], [5.852, 9.192, 3.188], [0.342, 5.802, 7.903], [7.448, 4.113, 0.699], [8.315, 6.205, 9.434], [1.434, 2.751, 8.911], [8.089, 9.44, 5.616], [0.431, 6.172, 1.258], [9.779, 4.59, 3.414], [8.126, 9.014, 1.322], [5.713, 4.72, 8.067], [7.372, 2.081, 2.525], [2.496, 7.598, 6.063], [5.074, 3.508, 3.077], [7.643, 5.792, 5.987]], "O": [[8.664, 6.054, 7.536], [3.334, 2.847, 2.674], [7.88, 0.197, 9.666], [9.85, 9.003, 1.369], [4.247, 7.625, 0.065], [3.265, 8.398, 7.62], [7.787, 2.559, 8.418], [9.473, 0.41, 4.995], [1.889, 7.461, 1.459], [8.12, 9.091, 7.32], [0.983, 4.127, 7.835], [4.343, 1.27, 6.212], [1.778, 9.411, 9.693], [6.883, 5.034, 9.375], [8.797, 7.903, 5.033], [1.072, 10.032, 6.934], [5.038, 4.977, 3.897], [6.315, 6.747, 5.325], [4.876, 7.538, 2.978], [1.586, 1.295, 4.524], [2.124, 0.046, 2.099], [7.749, 7.883, 9.817], [4.835, 3.239, 8.138], [1.05, 4.571, 2.035], [1.438, 6.235, 6.583], [6.28, 3.504, 1.801], [6.54, 9.539, 4.773], [8.37, 5.479, 4.354], [8.685, 5.336, 0.983], [3.126, 3.574, 6.226], [8.203, 2.45, 0.83], [2.308, 3.278, 0.221], [4.945, 6.291, 7.937], [3.671, 6.76, 5.193], [7.056, 0.201, 2.163], [6.996, 1.456, 6.2], [4.475, 0.279, 3.617], [9.932, 6.479, 2.934], [6.888, 4.259, 6.672], [1.718, 8.672, 4.912], [6.092, 2.262, 3.848], [2.686, 1.671, 8.132], [9.152, 2.894, 6.181], [8.941, 2.856, 3.32], [7.623, 7.824, 2.638], [0.169, 6.39, 9.535], [0.085, 1.721, 9.26], [3.548, 5.23, 1.598], [5.738, 8.872, 8.434], [0.786, 3.981, 4.696]], "Si": [[0.981, 10.017, 5.341], [7.694, 2.756, 6.798], [8.604, 7.05, 3.702], [3.829, 2.457, 7.149], [4.551, 7.725, 8.558], [5.012, 6.477, 4.402], [7.33, 9.034, 8.669], [2.547, 3.965, 1.623], [8.592, 1.693, 9.508], [1.386, 9.072, 1.134]]}}, "run_times": ["a learned potential's quench at 7 K/ps in LAMMPS, 4 melts to a run, 4 runs (397 to 400 atoms): 4,119 to 4,486 s each on 4 vCPUs (AMD EPYC).", "a learned potential's quench of 6 small cells in LAMMPS (80 atoms): 161 s on 4 vCPUs (Intel Xeon).", "r²SCAN relaxation, 6 runs (80 atoms): 19 to 34 s each on 16 vCPUs (AMD EPYC, Intel Xeon).", "r²SCAN single point, 6 runs (80 atoms): 5 to 8 s each on 16 vCPUs (AMD EPYC, Intel Xeon).", "HSE06 single point, 6 runs (80 atoms): 10 to 19 s each on 16 vCPUs (AMD EPYC, Intel Xeon)."]}